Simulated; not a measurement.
{"series": "The wires of IrSi (MnP type) along [001]", "what_changes": "the diameter, and with it the cross-section's shape and any surplus element", "about": "These values are gathered from the members' own records, and the series may have further members that aren't given here. A pair of members is compared in the methods that have both. The methods disagree on it if two put it in opposite orders, each by more than any stated margin, and it's otherwise too close to tell if one is within that margin. Signs are counted likewise. A percentage is null where the mean size is within the margin. Agreement between methods doesn't show that they're right.", "quantities": [{"quantity": "the ballistic conductance per area along [001], in 1/(fΩ m²)", "methods_and_checks": [{"for": ["0.42 nm, of Ir3Si3", "0.59 nm, of Ir6Si6"], "about": "Plane-wave DFT in VASP, for perfect, free-standing cuts through the crystal, relaxed in r²SCAN in their shortest repeat, and scaled to each other method's lattice. Sizes are nominal. The ballistic conductance counts the open channels at 300 K, and isn't a resistivity. It hasn't been checked against measurements."}, {"for": ["0.86 nm, of Ir13Si13", "1.07 nm, of Ir20Si20"], "about": "Plane-wave DFT in VASP, for perfect, free-standing cuts through the crystal, relaxed in r²SCAN in their shortest repeat, and scaled to each other method's lattice. PBEsol+SOC has spin–orbit coupling. Sizes are nominal. The ballistic conductance counts the open channels at 300 K, and isn't a resistivity. It hasn't been checked against measurements."}], "members": [{"member": "0.42 nm, of Ir3Si3", "note": "An atom moved by 1.4 Å from the ideal cut, so this has partly rebuilt itself, and may no longer have the named faces or the crystal's packing. It has moments in r²SCAN, unlike the bulk in these runs. r²SCAN tends to overestimate a metal's moments, so they may be too large or spurious. In r²SCAN, PBEsol and RPBE it has a gap, so only thermal carriers conduct, and their number is very unsure, as these functionals usually underestimate gaps. The work function is then counted from within that gap.", "r²SCAN": 0.0018, "PBEsol": 0.0311, "RPBE": 0.0177}, {"member": "0.59 nm, of Ir6Si6", "note": "An atom moved by 0.7 Å from the ideal cut, so this has partly rebuilt itself, and may no longer have the named faces or the crystal's packing. It has moments in r²SCAN, unlike the bulk in these runs. r²SCAN tends to overestimate a metal's moments, so they may be too large or spurious. Its moments gain only 22 meV, on few k-points, and weren't checked on denser ones, which removed some such gains in other wires.", "r²SCAN": 0.632, "PBEsol": 0.684, "RPBE": 0.658}, {"member": "0.86 nm, of Ir13Si13", "r²SCAN": 0.251, "PBEsol": 0.274, "RPBE": 0.26, "PBEsol+SOC": 0.307}, {"member": "1.07 nm, of Ir20Si20", "r²SCAN": 0.268, "PBEsol": 0.296, "RPBE": 0.268, "PBEsol+SOC": 0.255}], "agreement": {"margin": 0.01, "all methods": {"on_each_member's_sign": {"agree": 3, "disagree": 0, "too_close_to_tell": 1}, "on_each_pair's_order": {"agree": 5, "disagree": 1}}, "PBEsol against r²SCAN": {"on_each_member's_sign": {"agree": 3, "disagree": 0, "too_close_to_tell": 1}, "on_each_pair's_order": {"agree": 6, "disagree": 0}, "mean_difference": 0.0331, "mean_absolute_difference_as_percent_of_the_mean_size": 11.5, "mean_absolute_difference_in_changes_between_members_as_percent_of_their_mean_size": 4.6}, "RPBE against r²SCAN": {"on_each_member's_sign": {"agree": 3, "disagree": 0, "too_close_to_tell": 1}, "on_each_pair's_order": {"agree": 5, "disagree": 0, "too_close_to_tell": 1}, "mean_difference": 0.0127, "mean_absolute_difference_as_percent_of_the_mean_size": 4.4, "mean_absolute_difference_in_changes_between_members_as_percent_of_their_mean_size": 4.5}, "PBEsol+SOC against r²SCAN": {"on_each_member's_sign": {"agree": 2, "disagree": 0}, "on_each_pair's_order": {"agree": 0, "disagree": 1}, "mean_difference": 0.0215, "mean_absolute_difference_as_percent_of_the_mean_size": 13.3, "mean_absolute_difference_in_changes_between_members_as_percent_of_their_mean_size": 405.9}}}, {"quantity": "the excess energy over the bulk and any surplus element, for the nominal surface, in J/m²", "methods_and_checks": [{"for": ["0.42 nm, of Ir3Si3", "0.59 nm, of Ir6Si6"], "about": "Plane-wave DFT in VASP, for perfect, free-standing cuts through the crystal, relaxed in r²SCAN in their shortest repeat, and scaled to each other method's lattice. Sizes are nominal. The ballistic conductance counts the open channels at 300 K, and isn't a resistivity. It hasn't been checked against measurements."}, {"for": ["0.86 nm, of Ir13Si13", "1.07 nm, of Ir20Si20"], "about": "Plane-wave DFT in VASP, for perfect, free-standing cuts through the crystal, relaxed in r²SCAN in their shortest repeat, and scaled to each other method's lattice. PBEsol+SOC has spin–orbit coupling. Sizes are nominal. The ballistic conductance counts the open channels at 300 K, and isn't a resistivity. It hasn't been checked against measurements."}], "members": [{"member": "0.42 nm, of Ir3Si3", "note": "An atom moved by 1.4 Å from the ideal cut, so this has partly rebuilt itself, and may no longer have the named faces or the crystal's packing. It has moments in r²SCAN, unlike the bulk in these runs. r²SCAN tends to overestimate a metal's moments, so they may be too large or spurious. In r²SCAN, PBEsol and RPBE it has a gap, so only thermal carriers conduct, and their number is very unsure, as these functionals usually underestimate gaps. The work function is then counted from within that gap.", "r²SCAN": 2.26, "PBEsol": 2.42, "RPBE": 1.84}, {"member": "0.59 nm, of Ir6Si6", "note": "An atom moved by 0.7 Å from the ideal cut, so this has partly rebuilt itself, and may no longer have the named faces or the crystal's packing. It has moments in r²SCAN, unlike the bulk in these runs. r²SCAN tends to overestimate a metal's moments, so they may be too large or spurious. Its moments gain only 22 meV, on few k-points, and weren't checked on denser ones, which removed some such gains in other wires.", "r²SCAN": 2.49, "PBEsol": 2.64, "RPBE": 2.04}, {"member": "0.86 nm, of Ir13Si13", "r²SCAN": 2.32, "PBEsol": 2.44, "RPBE": 1.9}, {"member": "1.07 nm, of Ir20Si20", "r²SCAN": 2.3, "PBEsol": 2.43, "RPBE": 1.9}], "agreement": {"margin": 0.03, "all methods": {"on_each_member's_sign": {"agree": 4, "disagree": 0}, "on_each_pair's_order": {"agree": 3, "disagree": 0, "too_close_to_tell": 3}}, "PBEsol against r²SCAN": {"on_each_member's_sign": {"agree": 4, "disagree": 0}, "on_each_pair's_order": {"agree": 3, "disagree": 0, "too_close_to_tell": 3}, "mean_difference": 0.14, "mean_absolute_difference_as_percent_of_the_mean_size": 6.0, "mean_absolute_difference_in_changes_between_members_as_percent_of_their_mean_size": 19.7}, "RPBE against r²SCAN": {"on_each_member's_sign": {"agree": 4, "disagree": 0}, "on_each_pair's_order": {"agree": 5, "disagree": 0, "too_close_to_tell": 1}, "mean_difference": -0.422, "mean_absolute_difference_as_percent_of_the_mean_size": 18.0, "mean_absolute_difference_in_changes_between_members_as_percent_of_their_mean_size": 21.1}}}]}